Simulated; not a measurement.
{"series": "Wet etching by H₃O⁺ (hydrolysis), with 3 further water molecules: M(OH)₂(H₂O)–NHM(OH)₂(H₂O)", "what_changes": "the element M", "about": "These values are gathered from the members' own records, and the series may have further members that aren't given here. A pair of members is compared in the methods that have both. The methods disagree on it if two put it in opposite orders, each by more than any stated margin, and it's otherwise too close to tell if one is within that margin. Signs are counted likewise. A percentage is null where the mean size is within the margin. Agreement between methods doesn't show that they're right.", "quantities": [{"quantity": "the free-energy barrier at 25 °C, in kJ/mol, as the largest rise from the separate reactants, their complex or an intermediate", "methods_and_checks": ["Each cluster is a free molecule, whose name gives the bond that breaks after a dash, or as atoms 1 and 2 of its SMILES, and one step's rate isn't a film's etch rate. The functionals' values are def2-TZVPD single points by PySCF 2.15.1, in SMD water unless another continuum is named, on B3LYP-D4's structures, which a learned potential proposed, and with B3LYP-D4's vibrations. Any CCSD(T) is Psi4 1.11's DLPNO, with MP2's correction to the basis limit and ωB97M-V's solvation. The separate reactants are the cluster alone, and the etchant with its waters, each at 1 mol/L but for water, which is pure. Every method's barrier is along the path whose top is the lowest found by ωB97M-V, though it may start from a minimum beside that path, and every method's highest free energy is on that same path, which needn't be the lowest by the other methods. These calculations missed their check against measurements. ωB97M-V's barriers are 13 kJ/mol (17%) off on average for molecules in water, and order 49 of 53 clearly different pairs rightly, but its differences are about as far off as the measured ones are large. Against films' etch rates it's 27 kJ/mol (30%) off for Si, Ge and their compounds, and 44 (54%) too low for metals' oxides. It orders only 24 of 35 clear pairs of films rightly, and wrongly makes nitride faster than silica in dilute HF, and Ge slower than Si in H₂O₂.", "A metal starts with at most four neighbours here, fewer than it has in many solids, and so may react far more easily than its film. Its levels include its uptake of water, which is taken to be fast, so they aren't like for like with a nonmetal's. It can take up only the case's own few waters, which it shares with any second metal, so it may still have too few.", "Water's own path also runs in such a bath, so a barrier above water's doesn't mean that this etchant slows the step."], "members": [{"member": "Al(OH)₂(H₂O)–NHAl(OH)₂(H₂O)", "note": "Hydrolysis. The cluster's form has NH₂(Al)(Al) and OH(Al) in place of the named form's NH(Al)(Al) and OH₂(Al), since none was found that is clearly lower by ωB97M-V.", "ωB97M-V": 62.0, "PBE0-D3(BJ)": 57.2, "r²SCAN-D4": 58.7, "LC-ωPBE-D3(BJ)": 64.6, "CCSD(T)": 64.3, "ωB97M-V in C-PCM": 52.5}, {"member": "Ga(OH)₂(H₂O)–NHGa(OH)₂(H₂O)", "note": "Hydrolysis. The cluster's form has NH₂(Ga)(Ga) and OH(Ga) in place of the named form's NH(Ga)(Ga) and OH₂(Ga), since none was found that is clearly lower by ωB97M-V.", "ωB97M-V": 64.8, "PBE0-D3(BJ)": 60.1, "r²SCAN-D4": 64.3, "LC-ωPBE-D3(BJ)": 66.2, "ωB97M-V in C-PCM": 57.2}, {"member": "In(OH)₂(H₂O)–NHIn(OH)₂(H₂O)", "note": "Hydrolysis. The cluster's form has NH₂(In)(In) and OH(In) in place of the named form's NH(In)(In) and OH₂(In), since none was found that is clearly lower by ωB97M-V.", "ωB97M-V": 78.3, "PBE0-D3(BJ)": 82.3, "r²SCAN-D4": 75.3, "LC-ωPBE-D3(BJ)": 83.7, "ωB97M-V in C-PCM": 79.3}, {"member": "Sc(OH)₂(H₂O)–NHSc(OH)₂(H₂O)", "note": "Hydrolysis. The cluster's form has NH₂(Sc)(Sc) and OH(Sc) in place of the named form's NH(Sc)(Sc) and OH₂(Sc), since none was found that is clearly lower by ωB97M-V.", "ωB97M-V": 55.4, "PBE0-D3(BJ)": 49.0, "r²SCAN-D4": 48.1, "LC-ωPBE-D3(BJ)": 53.7, "ωB97M-V in C-PCM": 53.1}], "agreement": {"margin": 4.0, "all methods": {"on_each_member's_sign": {"agree": 4, "disagree": 0}, "on_each_pair's_order": {"agree": 4, "disagree": 0, "too_close_to_tell": 2}}, "PBE0-D3(BJ) against ωB97M-V": {"on_each_member's_sign": {"agree": 4, "disagree": 0}, "on_each_pair's_order": {"agree": 5, "disagree": 0, "too_close_to_tell": 1}, "mean_difference": -2.97, "mean_absolute_difference_as_percent_of_the_mean_size": 7.6, "mean_absolute_difference_in_changes_between_members_as_percent_of_their_mean_size": 43.8}, "r²SCAN-D4 against ωB97M-V": {"on_each_member's_sign": {"agree": 4, "disagree": 0}, "on_each_pair's_order": {"agree": 5, "disagree": 0, "too_close_to_tell": 1}, "mean_difference": -3.52, "mean_absolute_difference_as_percent_of_the_mean_size": 5.4, "mean_absolute_difference_in_changes_between_members_as_percent_of_their_mean_size": 29.0}, "LC-ωPBE-D3(BJ) against ωB97M-V": {"on_each_member's_sign": {"agree": 4, "disagree": 0}, "on_each_pair's_order": {"agree": 5, "disagree": 0, "too_close_to_tell": 1}, "mean_difference": 1.93, "mean_absolute_difference_as_percent_of_the_mean_size": 4.3, "mean_absolute_difference_in_changes_between_members_as_percent_of_their_mean_size": 31.5}, "ωB97M-V in C-PCM against ωB97M-V": {"on_each_member's_sign": {"agree": 4, "disagree": 0}, "on_each_pair's_order": {"agree": 4, "disagree": 0, "too_close_to_tell": 2}, "mean_difference": -4.6, "mean_absolute_difference_as_percent_of_the_mean_size": 7.8, "mean_absolute_difference_in_changes_between_members_as_percent_of_their_mean_size": 51.5}}}, {"quantity": "the path's highest free energy above the separate reactants at 25 °C, in kJ/mol", "methods_and_checks": ["Each cluster is a free molecule, whose name gives the bond that breaks after a dash, or as atoms 1 and 2 of its SMILES, and one step's rate isn't a film's etch rate. The functionals' values are def2-TZVPD single points by PySCF 2.15.1, in SMD water unless another continuum is named, on B3LYP-D4's structures, which a learned potential proposed, and with B3LYP-D4's vibrations. Any CCSD(T) is Psi4 1.11's DLPNO, with MP2's correction to the basis limit and ωB97M-V's solvation. The separate reactants are the cluster alone, and the etchant with its waters, each at 1 mol/L but for water, which is pure. Every method's barrier is along the path whose top is the lowest found by ωB97M-V, though it may start from a minimum beside that path, and every method's highest free energy is on that same path, which needn't be the lowest by the other methods. These calculations missed their check against measurements. ωB97M-V's barriers are 13 kJ/mol (17%) off on average for molecules in water, and order 49 of 53 clearly different pairs rightly, but its differences are about as far off as the measured ones are large. Against films' etch rates it's 27 kJ/mol (30%) off for Si, Ge and their compounds, and 44 (54%) too low for metals' oxides. It orders only 24 of 35 clear pairs of films rightly, and wrongly makes nitride faster than silica in dilute HF, and Ge slower than Si in H₂O₂.", "A metal starts with at most four neighbours here, fewer than it has in many solids, and so may react far more easily than its film. Its levels include its uptake of water, which is taken to be fast, so they aren't like for like with a nonmetal's. It can take up only the case's own few waters, which it shares with any second metal, so it may still have too few.", "Water's own path also runs in such a bath, so a barrier above water's doesn't mean that this etchant slows the step."], "members": [{"member": "Al(OH)₂(H₂O)–NHAl(OH)₂(H₂O)", "ωB97M-V": 33.4, "PBE0-D3(BJ)": 29.4, "r²SCAN-D4": 24.8, "LC-ωPBE-D3(BJ)": 40.2, "CCSD(T)": 38.6, "ωB97M-V in C-PCM": 18.9}, {"member": "Ga(OH)₂(H₂O)–NHGa(OH)₂(H₂O)", "ωB97M-V": 39.5, "PBE0-D3(BJ)": 35.9, "r²SCAN-D4": 33.1, "LC-ωPBE-D3(BJ)": 46.5, "ωB97M-V in C-PCM": 33.8}, {"member": "In(OH)₂(H₂O)–NHIn(OH)₂(H₂O)", "ωB97M-V": -7.7, "PBE0-D3(BJ)": 11.2, "r²SCAN-D4": -15.6, "LC-ωPBE-D3(BJ)": 6.4, "ωB97M-V in C-PCM": -29.8}, {"member": "Sc(OH)₂(H₂O)–NHSc(OH)₂(H₂O)", "ωB97M-V": -73.4, "PBE0-D3(BJ)": -50.8, "r²SCAN-D4": -68.3, "LC-ωPBE-D3(BJ)": -61.5, "ωB97M-V in C-PCM": -101.4}], "agreement": {"margin": 4.0, "all methods": {"on_each_member's_sign": {"agree": 3, "disagree": 1}, "on_each_pair's_order": {"agree": 6, "disagree": 0}}, "PBE0-D3(BJ) against ωB97M-V": {"on_each_member's_sign": {"agree": 3, "disagree": 1}, "on_each_pair's_order": {"agree": 6, "disagree": 0}, "mean_difference": 8.48, "mean_absolute_difference_as_percent_of_the_mean_size": 31.9, "mean_absolute_difference_in_changes_between_members_as_percent_of_their_mean_size": 26.9}, "r²SCAN-D4 against ωB97M-V": {"on_each_member's_sign": {"agree": 4, "disagree": 0}, "on_each_pair's_order": {"agree": 6, "disagree": 0}, "mean_difference": -4.45, "mean_absolute_difference_as_percent_of_the_mean_size": 18.2, "mean_absolute_difference_in_changes_between_members_as_percent_of_their_mean_size": 11.2}, "LC-ωPBE-D3(BJ) against ωB97M-V": {"on_each_member's_sign": {"agree": 3, "disagree": 1}, "on_each_pair's_order": {"agree": 6, "disagree": 0}, "mean_difference": 9.95, "mean_absolute_difference_as_percent_of_the_mean_size": 25.8, "mean_absolute_difference_in_changes_between_members_as_percent_of_their_mean_size": 7.1}, "ωB97M-V in C-PCM against ωB97M-V": {"on_each_member's_sign": {"agree": 4, "disagree": 0}, "on_each_pair's_order": {"agree": 6, "disagree": 0}, "mean_difference": -17.6, "mean_absolute_difference_as_percent_of_the_mean_size": 45.6, "mean_absolute_difference_in_changes_between_members_as_percent_of_their_mean_size": 19.6}}}]}